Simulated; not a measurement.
{"series": "Single impacts of Cl at 5 eV on a free sheet of graphene, along the normal", "what_changes": "the aim", "about": "These values are gathered from the members' own records, and the series may have further members that aren't given here. A pair of members is compared in the methods that have both. The methods disagree on it if two put it in opposite orders, each by more than any stated margin, and it's otherwise too close to tell if one is within that margin. Signs are counted likewise. A percentage is null where the mean size is within the margin. Agreement between methods doesn't show that they're right.", "quantities": [{"quantity": "the projectile's greatest depth beneath the host's highest atom, in Å", "methods_and_checks": ["Each value is from one trajectory of a neutral atom into a slab at rest, by Born–Oppenheimer dynamics in VASP in the functional that is named. It hasn't been checked against measurements."], "members": [{"member": "a point 0.1 Å from the highest C atom", "note": "Its own record lists a doubt.", "r²SCAN": -1.48}, {"member": "point 1 of an evenly scattered sequence", "note": "Its own record lists a doubt.", "r²SCAN": -1.5}]}, {"quantity": "the greatest kinetic energy of any of the slab's atoms, in eV", "methods_and_checks": ["Each value is from one trajectory of a neutral atom into a slab at rest, by Born–Oppenheimer dynamics in VASP in the functional that is named. It hasn't been checked against measurements."], "members": [{"member": "a point 0.1 Å from the highest C atom", "note": "Its own record lists a doubt.", "r²SCAN": 1.9}, {"member": "point 1 of an evenly scattered sequence", "note": "Its own record lists a doubt.", "r²SCAN": 0.44}]}, {"quantity": "the potential energy at the step with the greatest force on the projectile, in eV", "methods_and_checks": ["Single points in VASP on structures from one r²SCAN trajectory for each member, counted from the slab at rest and the projectile far away. All the methods share those structures, and what an impact leaves is partly chance, so their agreement doesn't make a jump between members a trend. No such energy has been checked against a measurement."], "members": [{"member": "a point 0.1 Å from the highest C atom", "note": "Its own record lists a doubt.", "r²SCAN": 2.91, "r²SCAN+rVV10": 2.76, "PBEsol": 2.34, "RPBE": 3.35}, {"member": "point 1 of an evenly scattered sequence", "note": "Its own record lists a doubt.", "r²SCAN": 3.12, "r²SCAN+rVV10": 2.96, "PBEsol": 2.39, "RPBE": 3.33}], "agreement": {"margin": 0.2, "all methods": {"on_each_member's_sign": {"agree": 2, "disagree": 0}, "on_each_pair's_order": {"agree": 0, "disagree": 0, "too_close_to_tell": 1}}, "r²SCAN+rVV10 against r²SCAN": {"on_each_member's_sign": {"agree": 2, "disagree": 0}, "on_each_pair's_order": {"agree": 0, "disagree": 0, "too_close_to_tell": 1}, "mean_difference": -0.155, "mean_absolute_difference_as_percent_of_the_mean_size": 5.1, "mean_absolute_difference_in_changes_between_members_as_percent_of_their_mean_size": 4.8}, "PBEsol against r²SCAN": {"on_each_member's_sign": {"agree": 2, "disagree": 0}, "on_each_pair's_order": {"agree": 0, "disagree": 0, "too_close_to_tell": 1}, "mean_difference": -0.65, "mean_absolute_difference_as_percent_of_the_mean_size": 21.6, "mean_absolute_difference_in_changes_between_members_as_percent_of_their_mean_size": 76.2}, "RPBE against r²SCAN": {"on_each_member's_sign": {"agree": 2, "disagree": 0}, "on_each_pair's_order": {"agree": 0, "disagree": 0, "too_close_to_tell": 1}, "mean_difference": 0.325, "mean_absolute_difference_as_percent_of_the_mean_size": 10.8, "mean_absolute_difference_in_changes_between_members_as_percent_of_their_mean_size": 109.5}}}]}